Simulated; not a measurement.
{"formula": "Y2MnRh3", "space_group": "R-3m", "property": "magnetic ground state among collinear orders", "method": {"name": "r²SCAN", "program": "dft", "known_error": "On metals of V to Ni other than oxides and halides in our tests, it told rightly whether a magnet has a net moment or is an antiferromagnet in 82 of 96, made strong magnets' net moments 14% too large on average, and gave moments to 13 of 22 that have no magnetic order. Its competing phases and elements may have used any of our builds. Put on one zero, their energies agreed within 0.13 meV per atom in nine of ten, but about one magnetic run in fifty ended in another state."}, "notes": ["The moments are spins alone, and a site's is that within a sphere whose radius is about 0.4 of its atom's shortest bond.", "Plain r²SCAN's moments in the antiferromagnetic metals that we tested were about right where the measured ones are large, but 1 to 2 μB too high where those are about 2 μB or less. Plain r²SCAN also gives moments, small or large, to many metals that have no magnetic order."], "caution": "Some of these results are doubtful; see the notes after them.", "values": {"magnetic_order": "antiferromagnetic", "kind_of_order_is_decided_in_this_method": true, "net_moment_μB_per_formula_unit": 0.0, "site_moments_μB": {"Mn": [3.63, -3.63], "Rh": [0.14, -0.14, 0.0]}, "list_of_orders": [{"order": "the ground state's order (spins opposed in 1/3 of the Mn–Mn pairs at 5.14 Å)", "energy_meV_per_magnetic_atom": -12.0}, {"order": "spins opposed in 2/3 of the Mn–Mn pairs at 5.14 Å", "energy_meV_per_magnetic_atom": -2.2}, {"order": "parallel spins", "energy_meV_per_magnetic_atom": 0}, {"order": "spins opposed in all of the Mn–Mn pairs at 5.14 Å", "energy_meV_per_magnetic_atom": 48}]}, "structure": {"cell": {"a": 5.529, "c": 12.098}, "sites": [["Y", "6c", 0, 0, 0.371], ["Mn", "3a", 0, 0, 0], ["Rh", "9d", 0.5, 0, 0.5]], "relaxed_in": "r²SCAN", "starting_structure": "a guess, made by putting other elements into another crystal's structure, and relaxing or resizing it with learned potentials"}, "ground_state": {"method": "r²SCAN", "program": "dft", "energy_above_hull_meV_per_atom": 0}, "notes_on_the_results": {"notes": ["By their coarse meshes of k-points, the list's energies can be several meV off.", "Spins are opposed in 1/3 of the Mn–Mn pairs at 5.14 Å and in 2/3 at 5.53 Å. The spins form alternating (101) layers, 4.5 Å apart.", "This is the lowest state found from four collinear starts. The list's distances and energies, per Mn, are from rougher runs with fewer k-points, on the structure relaxed from parallel spins. With the two compared states relaxed and with the full k-points, this state lies 11.2 meV per Mn below parallel spins.", "In its magnetic order, a distortion strains the crystal by up to 0.4%, which is averaged out in the structure that is given."]}}